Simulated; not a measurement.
{"formula": "SiSe2", "space_group": "P2_1/c", "property": "electric field gradients and quadrupole couplings", "method": {"name": "r²SCAN+rVV10", "program": "dft", "known_error": "In our tests on 74 crystals, 83 quadrupole couplings of various elements lay typically 10% from the measured ones, and within 25% four times in five, though small ones can be far off."}, "notes": ["The gradients are for atoms at rest. Vzz is the tensor's principal value of largest size. A site's number counts its element's sites in the structure's order.", "The remaining notes are on the crystal's structure and ground state.", "A crystal with this formula and space group has been made, but this one began from another, predicted structure, and needn't have the same arrangement of atoms.", "The gap in r²SCAN+rVV10 is typically 20 to 30% too narrow, by our tests."], "values": {"sites": {"Si": {"Vzz_1e21_V_per_m2": 0.59, "asymmetry": 0.19}, "Se1": {"Vzz_1e21_V_per_m2": -32.3, "asymmetry": 0.48, "Vzz_axis": "at 89° to its shortest bond (to Si)"}, "Se2": {"Vzz_1e21_V_per_m2": -33.6, "asymmetry": 0.55, "Vzz_axis": "at 90° to its shortest bond (to Si)"}}}, "structure": {"cell": {"a": 6.453, "b": 8.231, "c": 6.161, "beta": 102.83}, "sites": [["Si", "4e", 0.1232, 0.1351, 0.1182], ["Se", "4e", 0.236, 0.6093, 0.509], ["Se", "4e", 0.2567, 0.1354, 0.4944]], "relaxed_in": "r²SCAN+rVV10", "starting_structure": "a guess, made by putting other elements into another crystal's structure, and relaxing or resizing it with learned potentials"}, "ground_state": {"method": "r²SCAN+rVV10", "program": "dft", "energy_above_hull_meV_per_atom": 0, "magnetic_order": "none"}, "notes_on_the_results": {"notes": ["By Löwdin's projections, Se1's p orbital along the axis of Vzz holds 1.76 electrons, and the two across it 1.32 each on average; Se2's p orbital along the axis of Vzz holds 1.78 electrons, and the two across it 1.32 each on average. These counts move charge from anions to cations, so they compare only between sites with like neighbours, and to about 0.03 electron. In our tests such counts followed large changes of a gradient, but not always those of about 10%."]}, "run_times": {"this_property": ["r²SCAN+rVV10 single point with electric field gradients (12 atoms, 126 k-points): 8 s on 16 vCPUs (AMD EPYC).", "r²SCAN+rVV10 single point (12 atoms, 126 k-points): 14 s on 16 vCPUs (AMD EPYC).", "Together these used 5.9 vCPU-minutes."]}}